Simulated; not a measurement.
{"reaction": "Ir(acac)(CO)2 + HN(CH3)2 → Ir(N(CH3)2)(CO)2 + Hacac", "what": "Protolysis in the gas: the N(CH3)2 of HN(CH3)2 takes the place of acac on Ir, and that leaves with its H.", "abbreviations": {"Hacac": "acetylacetone (enol), C5H8O2", "acac": "acetylacetonate, C5H7O2"}, "about": "One reaction of two uncharged molecules in the gas. The first is a precursor for atomic layer or chemical vapour deposition, a fragment of one or the product of its earlier exchanges, and the other a co-reactant, etchant, by-product or radical that it may meet. Such reactions run where doses overlap, and are only analogues of those on a surface. The reaction was listed by rule, so the same pair may react faster in another way, and its molecules may never have been made. Each is taken as a monomer, though some, such as BH3 and many of Al's, dimerise. Formulas show which atoms are joined, and no multiple bonds.", "method": {"program": "PySCF 2.15.1, in Gaussian basis sets with density fitting. Elements beyond Kr have scalar-relativistic core potentials, and lighter ones no relativity.", "search": "The learned potential OrbMol-v2 searched each molecule's shapes, conformers and spins. It sought the path from random guesses with the bonds half made, and by drawing the free molecules together, and followed each saddle down on both sides. Isomers of one complex are taken to interconvert freely.", "structures": "The lowest few forms of each molecule and the lowest path's saddles were relaxed in ωB97X-D3(BJ), in def2-TZVP with def2-SVP on C and H. So were that path's intermediates, and the reactants' complex and the deepest one where the potential binds them by over 34 kJ/mol, in one whole spin. That functional also gave the harmonic vibrations (by finite differences), the dipoles, the Mayer bond orders and the Hirshfeld charges, whose free atoms are spherical, spin-restricted Hartree–Fock ones.", "energies": "Single points on those structures in def2-TZVPD, with no counterpoise correction. ωB97M-V is the main method, and each molecule has the spin that is lowest in it. Open shells are unrestricted, and so is a singlet saddle, pair's complex or molecule with a partly filled d shell, where ωB97X-D3(BJ) finds that lower. Those states were tested for stability only in that functional, from which the others start. The d⁰ molecules of Cr, Ru and Os were tested too, unless a doubt says otherwise, but are taken as open shells only where all four functionals prefer that by 8 kJ/mol or more, since exact exchange favours it. Other singlet molecules are restricted and untested. r²SCAN has no exact exchange, and usually puts barriers too low. Spin–orbit coupling is left out, but for the levels of free O, OH and halogen atoms, which are from separate first-order PBE0 runs in our DFT code.", "thermal_terms": "Ideal gases at 1 bar, of rigid rotors with unscaled harmonic vibrations, each in one conformer. The entropy of modes under about 100 cm⁻¹ is damped by Grimme's formula. All the methods share these terms.", "rates": "Transition-state theory from the free reactants over each saddle, with Eckart's tunnelling. That is in series with their meeting, as hard spheres 5 Å across, and with the products' parting, by detailed balance with such a meeting (or for a single product, with its falling apart at kT/h). They're forward rates, in the limit of high pressure, with any complex in a steady state. An error of 10 kJ/mol changes one eightfold at 300 °C. The shared entropies' error can be tenfold too, and isn't in the spread."}, "known_errors": ["Against measurements on small molecules, ωB97M-V missed three of our five marks. Its reaction enthalpies are off by 7 kJ/mol on average (8%) in 27 cases with no transition metal, which passed, and by 20 (24%) in 14 with one, which missed. Its 16 rates of abstraction are off threefold on average, which passed. Its 12 other rates are off twentyfold, and their changes between like cases by 106%, which missed. The worst are its only two of transition metals: Ti(NMe2)4 with NH3 is ten million times too slow, for no known reason, and Fe(CO)4 with H2, which changes spin, 20,000 times too fast. Its 20 activation energies are off by 7 kJ/mol (42%), which missed. In that order CCSD(T), which lacks that Ti case, is off by 6%, 16%, elevenfold, eightfold and 21%. Four more cases have no calculated rate. Nearly all the rates are of silanes and germanes, and none is of Mo, W, Ru, Rh or Ir, nor of an exchange between centres, a silylation, an addition to an oxo or a transfer of O.", "In 47 random cases with a rate, most of them small, a separate search from other random starts gave one over ten times higher in 1 (2%), by 300,000 times, and over ten times lower in 2.", "DFT refines only the potential's lowest saddle for a stage, unless that fails. "], "molecules": {"Ir(acac)(CO)2": {"spin": "singlet", "reacting_bonds": ["Ir–O 2.04 Å, order 0.47; summed over that group's 2 donor atoms, 0.94"], "charges_e": ["Ir +0.09"], "dipole_D": 4.24, "symmetry_number": 2}, "HN(CH3)2": {"spin": "singlet", "reacting_bonds": ["H–N 1.01 Å, order 0.98"], "dipole_D": 1.07, "symmetry_number": 1}, "Ir(N(CH3)2)(CO)2": {"spin": "singlet", "reacting_bonds": ["Ir–N 1.91 Å, order 1.10"], "charges_e": ["Ir +0.06"], "dipole_D": 2.87, "symmetry_number": 2}, "Hacac": {"spin": "singlet", "reacting_bonds": ["H–O 1.01 Å, order 0.86"], "dipole_D": 3.23, "symmetry_number": 1}}, "reaction_enthalpy_at_298_K_kJ_mol": {"ωB97M-V": 128.5, "PW6B95-D3(BJ)": 120.2, "PBE0-D3(BJ)": 112.6, "r²SCAN-D4": 111.7, "range": "16.8 kJ/mol, 14% of their mean size", "signs": "agree"}, "of_which_zero_point_kJ_mol": -3.2, "reaction_entropy_at_298_K_J_mol_K": 21.9, "ωB97M-V_reaction_free_energy_at_1_bar_kJ_mol": {"100 °C": 120.3, "200 °C": 118.1, "300 °C": 115.8, "400 °C": 113.4}, "paths": [{"whole_spin": "singlet", "tries": 64, "path": "The lowest found. A lower one may exist.", "stages": [{"saddle_between": "the reactants' complex and the products' complex, by descents on the potential, whose saddle is like this one", "imaginary_mode_cm-1": "97i", "enthalpy_over_the_free_reactants_at_298_K_kJ_mol": {"ωB97M-V": 94.1, "PW6B95-D3(BJ)": 95.1, "PBE0-D3(BJ)": 85.5, "r²SCAN-D4": 79.1, "range": "16.0 kJ/mol, 18% of their mean size", "signs": "agree"}, "of_which_zero_point_kJ_mol": -1.8, "entropy_at_298_K_J_mol_K": -166.9, "parting": ["Ir–O 2.10 Å, order 0.31", "H–N 2.30 Å, order 0.07"], "forming": ["Ir–N 2.01 Å, order 0.64", "H–O 0.99 Å, order 0.81"], "other_bonds_between_the_two": ["Ir–H 2.18 Å, order 0.20"], "charge_on_the_first_reactants_atoms_e": 0.11, "structure_Å": "Ir 0.00 0.00 0.00; C 2.00 -3.37 -2.01; H 2.73 -3.49 -2.82; H 2.48 -3.52 -1.04; H 1.22 -4.14 -2.15; C 1.33 -2.02 -2.05; O 1.19 -1.46 -0.94; C 0.95 -1.55 -3.36; H 1.21 -2.25 -4.15; C 0.41 -0.37 -3.81; C 0.26 -0.12 -5.28; H 0.80 0.80 -5.55; H 0.63 -0.95 -5.88; H -0.81 0.06 -5.50; O 0.01 0.67 -3.10; C -1.07 1.22 0.84; O -1.76 1.98 1.34; C 1.55 0.81 0.70; O 2.50 1.30 1.13; C -1.74 -2.32 -0.76; H -2.48 -2.52 0.04; H -2.13 -2.80 -1.68; H -0.81 -2.83 -0.48; N -1.51 -0.90 -0.98; H -0.07 0.46 -2.13; C -2.76 -0.23 -1.26; H -2.60 0.83 -1.51; H -3.49 -0.28 -0.42; H -3.26 -0.69 -2.14"}], "lowest_complexes_found": [{"what": "the reactants' complex", "enthalpy_over_the_free_reactants_at_298_K_kJ_mol": {"ωB97M-V": -17.5, "PW6B95-D3(BJ)": -9.3, "PBE0-D3(BJ)": -17.5, "r²SCAN-D4": -16.6, "range": "8.2 kJ/mol, 54% of their mean size", "signs": "agree"}, "entropy_at_298_K_J_mol_K": -158.5, "parting": ["Ir–O 2.02 Å, order 0.46", "H–N 1.04 Å, order 0.89"], "forming": ["Ir–N 2.13 Å, order 0.48", "H–O 1.78 Å, order 0.14"], "charge_on_the_first_reactants_atoms_e": -0.24}]}], "rates": {"°C": [100, 200, 300, 400], "log10_rate_constant_cm3_per_molecule_and_s": {"ωB97M-V": [-28.4, -25.5, -23.6, -22.3], "PW6B95-D3(BJ)": [-28.6, -25.6, -23.7, -22.3], "PBE0-D3(BJ)": [-27.2, -24.6, -22.8, -21.6], "r²SCAN-D4": [-26.3, -23.9, -22.2, -21.1], "range": [2.3, 1.7, 1.5, 1.2]}, "ωB97M-V_log10_chance_per_collision": [-19.0, -16.1, -14.3, -12.9], "ωB97M-V_limited_at_300_°C_by": "a saddle", "ωB97M-V_tunnelling_factor_at_the_highest_saddle": [1.0, 1.0, 1.0, 1.0]}, "doubts": ["Some of these results are doubtful; see the notes after them."], "notes_on_the_results": {"doubts": ["DFT didn't confirm the potential's lowest saddle for a stage of the singlet path, so the one given is from its next, which was up to 39 kJ/mol higher."]}, "run_times": ["search over shapes, conformers and spins, with the learned potential OrbMol-v2, 4 runs (10 to 19 atoms): 25 to 107 s each on 4 vCPUs (AMD EPYC, Intel Xeon).", "ωB97X-D3(BJ) relaxations and vibrations, and single points in four functionals, in PySCF (19 atoms): 1,615 s on 16 vCPUs (AMD EPYC).", "ωB97X-D3(BJ) relaxations and vibrations, and single points in four functionals, in PySCF (10 atoms): 95 s on 4 vCPUs (AMD EPYC).", "ωB97X-D3(BJ) relaxations and vibrations, and single points in four functionals, in PySCF, 2 runs (14 to 15 atoms): 399 to 974 s each on 8 vCPUs (AMD EPYC, Intel Xeon).", "search for a reaction's path, with the learned potential OrbMol-v2 (29 atoms): 1,888 s on 16 vCPUs (AMD EPYC).", "ωB97X-D3(BJ) saddle search and vibrations, and single points in four functionals, in PySCF (29 atoms): 11,456 s on 16 vCPUs (AMD EPYC).", "ωB97X-D3(BJ) relaxation of a complex, its vibrations, and single points in four functionals, in PySCF (29 atoms): 7,480 s on 16 vCPUs (AMD EPYC)."]}